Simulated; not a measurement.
{"formula": "Fe4Co8Al3Si", "space_group": "R-3m", "property": "magnetocrystalline anisotropy and orbital moments", "method": {"name": "r²SCAN with spin–orbit coupling, in the projected form, by second variation, summed by tetrahedra", "program": "dft", "known_error": "On 20 ferromagnetic metals in our tests, given their measured structures and orders, it had the measured easy direction for 16 and the anisotropy constant within a factor of two for 10, but another order can reverse its sign. r²SCAN has no unique form for spins that can tilt. On 60 random magnets with small cells, in the DFT code but with smearing, older PAW data and coarser k-meshes, the spin–orbit part in its multicollinear form, which we trust less, differed from the projected form's by a median of 21%, and had the other sign for 6. In the projected form, second variation came within 10% of self-consistent runs for 56 of the 58 of those that had both."}, "notes": ["The anisotropy is for 0 K, and includes the dipolar energy. We haven't tested the orbital moments against measurements.", "An element's sites are numbered as they come in the structure.", "The remaining notes are on the crystal's structure and ground state.", "r²SCAN can give a metal moments that are too large, or that the real one lacks, and can choose the wrong order."], "structure": {"cell": {"a": 3.99, "c": 39.101}, "sites": [["Fe", "6c", 0, 0, 0.1248], ["Fe", "6c", 0, 0, 0.3752], ["Co", "6c", 0, 0, 0.0629], ["Co", "6c", 0, 0, 0.1863], ["Co", "6c", 0, 0, 0.3124], ["Co", "6c", 0, 0, 0.4393], ["Al", "3a", 0, 0, 0], ["Al", "6c", 0, 0, 0.2497], ["Si", "3b", 0, 0, 0.5]], "relaxed_in": "r²SCAN", "starting_structure": "a guess, made by putting other elements into another crystal's structure, and relaxing or resizing it with learned potentials"}, "values": {"anisotropy_constant_MJ_per_m3": -0.016, "anisotropy_energy_meV_per_magnetic_atom": -0.0015, "easy_plane_at_right_angles_to": "c", "direction_is_clear_of_the_k_point_error": true, "field_that_turns_it_out_of_the_plane_T": 0.029, "spin_magnetisation_T": 1.36, "orbital_moments_μB": {"spins along c": {"Fe1": 0.043, "Fe2": 0.044, "Co1": 0.038, "Co2": 0.033, "Co3": 0.038, "Co4": 0.04, "Si": -0.002}, "spins along a": {"Fe1": 0.043, "Fe2": 0.044, "Co1": 0.04, "Co2": 0.035, "Co3": 0.039, "Co4": 0.036, "Si": -0.002}}}, "ground_state": {"method": "r²SCAN", "program": "dft", "energy_above_hull_meV_per_atom": 0, "magnetic_order": "ferromagnetic"}, "notes_on_the_results": {"notes": ["Spin–orbit coupling is added to the collinear state by second variation. In r²SCAN the spin moments within atomic spheres are Fe1 2.98, Fe2 2.97, Co1 1.39, Co2 1.32, Co3 1.36, Co4 1.38, Al1 −0.09, Al2 −0.08, Si −0.04 μB. The magnetic atoms are taken to be those of Fe1, Fe2, Co1, Co2, Co3 and Co4.", "The spins lie in the plane at right angles to c. Along c they cost 0.0015 meV per magnetic atom more, so K = −0.0159 MJ/m³, to within about 0.0003 from the k-points and how they are summed.", "In meV per magnetic atom, the energy along a less that along c is made of −0.0013 from spin–orbit coupling in second variation with smearing, +0.0000 from removing the smearing and −0.0002 from the dipolar fields between the atoms (without a sample's shape). Half the change in each element's spin–orbit energy is Fe +0.0005, Co −0.0017, Al +0.0000, Si +0.0000. That splits what two elements cause together equally between them, and would add up to the first part if second order were exact.", "Orbital moments are means over a site's atoms, projected on orthogonalised (Löwdin) atomic orbitals, in second variation, and positive where parallel to the atom's spin.", "As a magnet it has no easy axis, and so no magnetic hardness.", "The dipolar part is summed over the spin density of the run without spin–orbit coupling. It leaves out each atom's field on itself, taking an atom to be all the points that lie nearest to it.", "In its projected form, r²SCAN sees the spin density only along the direction that is being tested, so a tilt of the spins away from that direction has no exchange field.", "The finest k-mesh has 2,048 points. The directions' energies are summed on it by tetrahedra, which have no smearing but converge more slowly with the k-mesh. The density, the spin and orbital moments and the elements' shares have a Gaussian smearing of 0.1 eV. The PAW data and the cutoff, of 561 eV, are the defaults of the DFT code."]}, "run_times": {"this_property": ["r²SCAN single point (16 atoms, 256 k-points, spin-polarised): 31 s on 4 vCPUs (Intel Xeon).", "NumPy and SciPy, dipolar sum over the spin density: 8 s on 4 vCPUs (Intel Xeon).", "r²SCAN single point with force-theorem magnetic anisotropy, continued from the converged state, 2 runs (16 atoms, 256 k-points, spin-polarised): 2.2 min and 6.7 min (2,048-point k-mesh for the non-self-consistent bands) on 4 vCPUs (Intel Xeon).", "Together these used 38 vCPU-minutes."]}}